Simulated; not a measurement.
{"material": "amorphous Ge₁₃Ga₉Te₇₈", "family": "chalcogenide glasses", "design": {"Ge": 13, "As": 0, "Sb": 0, "Si": 0, "Ga": 9, "chalcogens": {"Te": 100}}, "nominal_atomic_percent": {"Ge": 13, "Ga": 9, "Te": 78.0}, "method": "One small cell of this glass, which a learned potential quenched from the melt. r²SCAN-D3 in the DFT code relaxed the atoms without spin, in a cell whose volume the potential had set, and HSE06 was run on the result. A gap lies between a cell's highest filled and lowest empty levels at Γ. The gap without tail states leaves about four orbitals per hundred atoms out of each band. The formation energy is from the elements' crystals, with no correction. The quench is many orders of magnitude faster than any real melt's, and the glass has no hydrogen or pores, so a deposited film may be denser or lighter. This composition may crystallise or unmix when it is really melted. In tests r²SCAN-D3 lowered the potential's resting cells by 20 to 75 meV/atom, so the potential's structures are approximate.", "check_against_measurements": "None of these values has been checked against measurements.", "atoms_in_the_cell": {"Ga": 6, "Ge": 11, "Te": 62}, "shows_crystalline_order": false, "formation_energy_ev_per_atom": 0.004, "r2scan_gap_ev": 0.434, "r2scan_gap_without_tail_states_ev": 0.886, "hse06_gap_ev": 0.644, "hse06_gap_without_tail_states_ev": 1.214, "relaxation": {"converged": true, "steps": 25, "energy_change_ev": -2.535, "largest_force_left_ev_per_angstrom": 0.039}, "structure_from_the_learned_potential": {"cubic_cell_side_angstrom": 14.101, "positions_angstrom": {"Ga": [[0.345, 9.026, 12.612], [1.44, 3.269, 6.35], [0.953, 8.118, 2.036], [2.507, 4.857, 1.004], [10.877, 7.882, 11.577], [2.955, 2.031, 2.858]], "Ge": [[14.077, 6.62, 12.948], [10.011, 3.622, 5.044], [6.171, 11.771, 8.184], [10.681, 9.665, 5.121], [12.923, 11.433, 10.343], [6.953, 8.657, 10.388], [7.532, 11.938, 4.288], [8.175, 5.37, 12.192], [4.872, 11.783, 1.129], [9.662, 0.595, 2.614], [6.722, 4.128, 6.983]], "Te": [[11.44, 9.953, 2.631], [1.621, 4.013, 8.886], [9.332, 4.127, 10.146], [1.778, 9.098, 10.452], [0.23, 9.255, 4.344], [3.481, 6.015, 8.332], [4.23, 10.201, 13.26], [2.533, 10.822, 4.461], [5.378, 9.279, 8.373], [1.332, 10.27, 0.55], [4.973, 13.204, 10.172], [13.451, 1.678, 6.12], [7.89, 3.316, 13.801], [1.743, 7.438, 6.625], [12.021, 10.143, 12.532], [5.396, 5.691, 5.317], [3.278, 6.995, 2.242], [12.503, 5.922, 11.027], [5.939, 6.526, 11.543], [8.17, 9.685, 5.685], [5.317, 3.185, 9.011], [8.77, 12.177, 8.332], [9.414, 6.114, 4.376], [1.38, 12.559, 7.769], [5.584, 12.941, 5.954], [9.955, 13.379, 4.822], [4.201, 2.174, 12.71], [6.862, 10.664, 12.108], [13.507, 2.338, 12.929], [7.016, 0.701, 2.537], [2.126, 5.26, 12.57], [11.678, 3.586, 7.081], [7.426, 8.516, 1.814], [9.168, 12.329, 11.055], [13.84, 1.581, 10.286], [13.264, 13.97, 0.091], [13.136, 6.527, 1.255], [8.444, 5.775, 8.061], [7.937, 2.179, 5.77], [3.614, 2.169, 5.357], [11.73, 13.775, 10.047], [0.77, 3.291, 2.203], [9.062, 10.759, 1.436], [2.586, 0.078, 13.328], [2.887, 13.553, 1.953], [3.123, 0.476, 8.483], [6.841, 5.068, 3.065], [6.821, 13.31, 0.203], [0.962, 5.407, 4.899], [5.391, 10.023, 3.088], [7.001, 1.161, 9.847], [11.946, 11.453, 6.568], [12.946, 9.643, 8.406], [4.712, 3.317, 1.222], [10.989, 2.819, 2.767], [9.933, 2.046, 12.484], [9.545, 7.04, 13.64], [1.174, 13.234, 5.008], [11.564, 7.314, 5.803], [9.466, 8.615, 9.509], [10.465, 13.642, 0.265], [1.401, 11.82, 10.89]]}}, "structure_relaxed_by_dft": {"cubic_cell_side_angstrom": 14.101, "positions_angstrom": {"Ga": [[0.472, 9.045, 12.35], [1.154, 3.309, 5.901], [1.329, 8.312, 1.901], [2.515, 4.977, 0.732], [10.907, 7.831, 11.61], [3.031, 2.071, 2.644]], "Ge": [[0.235, 6.662, 12.709], [9.831, 3.533, 5.121], [6.183, 11.788, 8.234], [10.751, 9.464, 5.135], [12.509, 11.423, 10.182], [7.127, 8.566, 10.349], [7.674, 11.809, 4.294], [8.102, 5.343, 12.126], [4.82, 11.789, 1.112], [9.8, 0.391, 2.877], [6.692, 3.909, 7.004]], "Te": [[11.309, 9.218, 2.613], [1.419, 3.789, 8.508], [9.226, 4.158, 10.009], [1.731, 9.812, 10.2], [0.652, 9.499, 4.205], [3.337, 5.796, 8.197], [4.029, 10.53, 13.055], [2.867, 11.171, 4.99], [5.393, 9.316, 8.507], [1.441, 10.455, 0.261], [5.115, 13.327, 10.129], [13.212, 1.664, 5.811], [7.945, 3.324, 13.847], [1.967, 7.522, 6.419], [12.079, 10.052, 12.539], [4.946, 4.919, 5.262], [3.591, 7.069, 1.79], [12.578, 5.926, 10.962], [5.873, 6.543, 11.511], [8.233, 9.538, 5.703], [5.434, 3.319, 9.248], [8.784, 11.966, 8.484], [8.985, 5.981, 4.61], [1.282, 13.265, 8.234], [5.6, 12.857, 6.001], [10.085, 13.286, 5.165], [4.982, 1.878, 12.946], [7.151, 10.32, 12.324], [12.581, 2.685, 13.194], [7.17, 0.656, 2.576], [2.077, 4.883, 12.285], [11.646, 3.547, 7.028], [7.015, 8.625, 1.439], [8.72, 12.406, 11.212], [13.464, 1.611, 10.738], [13.17, 0.434, 0.776], [13.456, 6.709, 1.077], [8.332, 5.766, 7.957], [7.911, 1.875, 5.923], [3.551, 1.963, 5.252], [11.424, 13.952, 10.026], [0.854, 3.438, 2.126], [9.093, 10.482, 1.612], [2.483, 0.763, 13.172], [2.769, 13.691, 1.603], [3.141, 1.199, 8.931], [6.886, 4.892, 3.191], [7.001, 13.023, 0.376], [1.311, 5.496, 4.5], [5.325, 10.06, 3.1], [7.126, 1.212, 9.986], [12.055, 11.234, 6.602], [12.74, 8.911, 8.15], [4.741, 3.477, 1.118], [10.822, 2.762, 2.833], [9.844, 1.896, 12.486], [9.551, 6.892, 13.625], [1.644, 13.689, 5.237], [11.863, 7.281, 6.005], [9.642, 8.521, 9.446], [10.818, 13.2, 0.803], [0.827, 12.314, 10.972]]}}, "run_times": ["a learned potential's quench at 0.5 K/ps in LAMMPS, 4 melts to a run, 4 runs (400 atoms): 4,289 to 4,392 s each on 4 vCPUs (Intel Xeon).", "a learned potential's quench of 6 small cells in LAMMPS (81 atoms): 210 s on 4 vCPUs (AMD EPYC).", "r²SCAN-D3 relaxation, 6 runs (79 to 81 atoms): 322 to 779 s each on 16 vCPUs (AMD EPYC, Intel Xeon).", "r²SCAN-D3 single point, 6 runs (79 to 81 atoms): 10 to 23 s each on 16 vCPUs (AMD EPYC, Intel Xeon).", "HSE06 single point, 6 runs (79 to 81 atoms): 27 to 74 s each on 16 vCPUs (AMD EPYC, Intel Xeon)."]}